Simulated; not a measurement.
{"material": "Immm Na₂PtO₂(001) on F-43m AgI(110)", "family": "junctions of semiconductors and insulators", "design": {"substrate": "AgI", "film": "Na2PtO2", "fit": 1}, "method": "One abrupt interface between two stoichiometric slabs in vacuum, at 0 K, with the film strained to the substrate. Indices are on the axes of each space group's standard setting. Each crystal was relaxed beforehand in r²SCAN+rVV10 in VASP. The learned potential PET-MAD ranked its faces and endings, and with D3 chose the arrangement, and but for magnetic metals and some other magnets set the film's thinning and inner displacements and each slab's far face, which DFT holds as they are. r²SCAN+rVV10 in our DFT code (PAW, 480 eV, dipole correction) relaxed up to 6 Å on each side of the interface, and the same atoms of each slab alone, for up to three pairs of endings. The values are those of the pair with the highest work of separation less the cost of its two cuts, which is the potential's less what the bare slabs gain in DFT. Band edges are those of the unstrained bulk crystals in HSE06, plus any spin–orbit shift from r²SCAN in VASP, lined up by the atoms' potentials in each slab's middle, and followed to the interface along any field there.", "check_against_measurements": {"summary": "The valence offsets were compared with published measurements on 103 pairs, whatever face was measured, and the conduction offsets on 40, many of them derived from measured gaps. They were 0.91 and 0.93 eV off (root mean square). Half of the valence offsets were within 0.38 eV, but 19 missed by over 1 eV, and the worst by 3.9 eV. Sorted afterwards, those with a face that is said to be made neutral by a partly filled plane, or with a warning of a field, did no better than predicting no change, and those with a gap of over 6 eV were about 1.2 eV off. The work and the dipole are unchecked. About a fifth of the library was added after this comparison: most of its magnets, ordered alloys and semimetals, every crystal of over 24 atoms, and those with Pr, Nd or a noble gas.", "properties": {"valence offset": {"bar": "missed, with a mean error in a change of 0.92 eV, against a bar of 0.35 and 1.76 for predicting no change", "least_change_taken_as_resolved": "0.95 eV"}, "conduction offset": {"bar": "missed, with a mean error in a change of 0.70 eV, against a bar of 0.35 and 1.42 for predicting no change", "least_change_taken_as_resolved": "0.95 eV"}}}, "known_limit": "Our DFT code often warns that a k-mesh, which is shifted off Γ, lacks the crystal's symmetry. For 107 bulk crystals with that warning, the HSE06 gaps were within 0.1 eV of VASP's. Its effect on the slabs is untested.", "warnings": ["Nothing tests how far the two crystals would react in time, or whether this interface could be grown. Other faces, endings or oxygen contents can give very different values."], "caution": "Some of these results are doubtful; see the notes after them.", "substrate": {"formula": "AgI", "space_group": "F-43m", "lattice_lengths_A": [6.512, 6.512, 6.512], "face": "(110)", "cells_in_the_ending": 1, "outer_planes_before_relaxing": "AgI, AgI at 2.3 Å", "on_the_relaxed_bare_face": "each element's outermost atom lies at a depth of 0.0 Å for I and 1.3 Å for Ag", "hse06_gap_eV": 2.28, "r2scan_rvv10_gap_without_spin_orbit_coupling_eV": 1.75, "spin_orbit_coupling_included": true, "bare_ionisation_energy_eV": 6.18, "bare_electron_affinity_eV": 3.91}, "film": {"formula": "Na2PtO2", "space_group": "Immm", "lattice_lengths_A": [3.136, 4.539, 9.351], "face": "(001)", "cells_in_the_ending": 1, "outer_planes_before_relaxing": "Na, O at 0.3 Å, Pt at 1.6 Å, O at 3.0 Å", "on_the_relaxed_bare_face": "each element's outermost atom lies at a depth of 0.0 Å for Na, 0.2 Å for O and 1.4 Å for Pt", "note": "The lattice lengths are the unstrained crystal's, and the bare levels the strained film's.", "hse06_gap_eV": 3.19, "r2scan_rvv10_gap_without_spin_orbit_coupling_eV": 1.97, "spin_orbit_coupling_included": true, "bare_ionisation_energy_eV": 3.74, "bare_electron_affinity_eV": 0.55}, "fit": "2 cells of Na₂PtO₂(001) on 1 of AgI(110), with [010] along [1-10], in 30.0 Å² and 56 atoms; the film is strained by +3.8% and +1.5% in the plane and −1.9% along its normal", "values": {"valence_offset_eV": 0.61, "conduction_offset_eV": 1.53, "work_of_separation_J_per_m2": 0.48, "shortest_distance_across_A": 2.25, "interface_dipole_eV": -1.83, "alignment": "staggered (type II), with the lower conduction edge in AgI and the higher valence edge in Na₂PtO₂"}, "standard_errors": {}, "definitions": {"valence_offset_eV": "The film's valence edge less the substrate's.", "conduction_offset_eV": "The film's conduction edge less the substrate's.", "work_of_separation_J_per_m2": "The energy to part the interface into two relaxed slabs, with the film still strained.", "shortest_distance_across_A": "The shortest distance between an atom of the substrate and one of the film.", "interface_dipole_eV": "How far joining raises the film's levels against the substrate's, from where a common vacuum level puts them."}, "search": ["the learned potential PET-MAD, with D3's dispersion, relaxed 32 placings, and has a work of separation of 0.56 J/m² for this one", "AgI ends, before relaxing and in one cell of its face, in AgI, AgI at 2.3 Å", "Na₂PtO₂ ends, before relaxing and in one cell of its face, in Na, O at 0.3 Å, Pt at 1.6 Å, O at 3.0 Å"], "other_endings": [], "bonding": "shortest distance across 2.25 Å (O–Ag, the film's atom first); contacts within 1.17 times their covalent radii and 0.7 Å of both atoms' shortest: O–Ag 3.3 per nm² at 2.25 Å, Na–I 6.7 per nm² at 3.03–3.11 Å", "structure": {"cell_A": [[4.605, 0.0, 0.0], [0.0, 6.512, 0.0], [0.0, 0.0, 50.4]], "symbols": "Ag I Ag I Ag I Ag I Ag I Ag I Ag I Ag I Na O Pt O Na Na O Pt O Na Na O Pt O Na Na O Pt O Na Na O Pt O Na Na O Pt O Na Na O Pt O Na Na O Pt O Na", "substrate_atoms": 16, "positions_from_the_learned_potential_A": [[1.87, 2.56, 8.9], [4.21, 1.72, 7.57], [0.27, 0.2, 9.8], [2.48, 5.03, 10.08], [2.3, 3.26, 12.27], [0.0, 1.63, 12.27], [0.0, 0.0, 14.58], [2.3, 4.88, 14.58], [2.3, 3.26, 16.88], [0.0, 1.63, 16.88], [0.0, 0.0, 19.18], [2.3, 4.88, 19.18], [2.34, 3.02, 21.25], [0.03, 1.48, 21.64], [0.03, 6.48, 24.0], [2.33, 4.86, 23.46], [0.03, 1.5, 42.83], [2.34, 4.76, 42.66], [2.32, 6.39, 41.41], [2.31, 4.76, 40.12], [0.01, 4.76, 39.71], [2.31, 6.39, 38.41], [0.01, 6.39, 38.04], [0.02, 4.76, 36.75], [0.01, 6.39, 35.47], [2.32, 6.39, 35.13], [0.01, 1.5, 33.78], [2.31, 4.76, 33.45], [2.32, 6.39, 32.17], [2.32, 1.51, 30.89], [0.02, 4.75, 30.52], [2.32, 6.39, 29.24], [0.01, 6.37, 28.83], [0.03, 4.74, 27.53], [0.05, 6.4, 26.28], [2.35, 6.23, 26.2], [0.03, 4.76, 42.83], [2.34, 1.51, 42.66], [2.32, 3.14, 41.41], [2.31, 1.51, 40.12], [0.01, 1.5, 39.71], [2.31, 3.13, 38.41], [0.01, 3.13, 38.04], [0.02, 1.51, 36.75], [0.01, 3.13, 35.47], [2.32, 3.13, 35.13], [0.01, 4.76, 33.78], [2.31, 1.5, 33.45], [2.32, 3.13, 32.17], [2.32, 4.76, 30.89], [0.02, 1.49, 30.52], [2.32, 3.14, 29.18], [0.02, 3.14, 28.82], [0.03, 1.51, 27.55], [0.06, 3.11, 26.3], [2.35, 3.01, 25.82]], "relaxed_positions_A": [[1.87, 2.56, 8.9], [4.21, 1.72, 7.57], [0.27, 0.2, 9.8], [2.48, 5.03, 10.08], [2.3, 3.26, 12.27], [0.0, 1.63, 12.27], [0.0, 0.0, 14.58], [2.3, 4.88, 14.58], [2.3, 3.26, 16.88], [0.0, 1.63, 16.88], [0.0, 0.0, 19.18], [2.3, 4.88, 19.18], [2.33, 3.02, 21.27], [0.03, 1.48, 21.62], [0.03, 6.47, 24.01], [2.34, 4.87, 23.46], [0.03, 1.5, 42.82], [2.34, 4.76, 42.66], [2.33, 6.39, 41.4], [2.32, 4.76, 40.11], [0.01, 4.76, 39.7], [2.32, 6.39, 38.4], [0.01, 6.39, 38.03], [0.02, 4.76, 36.74], [0.02, 6.38, 35.46], [2.32, 6.39, 35.13], [0.01, 1.5, 33.78], [2.32, 4.76, 33.44], [2.32, 6.39, 32.16], [2.32, 1.51, 30.88], [0.02, 4.75, 30.52], [2.32, 6.39, 29.24], [0.02, 6.36, 28.82], [0.03, 4.73, 27.52], [0.04, 6.41, 26.26], [2.34, 6.25, 26.25], [0.03, 4.75, 42.82], [2.34, 1.5, 42.66], [2.33, 3.13, 41.4], [2.32, 1.5, 40.11], [0.01, 1.5, 39.7], [2.32, 3.13, 38.4], [0.01, 3.13, 38.03], [0.02, 1.5, 36.74], [0.02, 3.13, 35.46], [2.32, 3.13, 35.13], [0.01, 4.76, 33.78], [2.32, 1.5, 33.44], [2.32, 3.13, 32.16], [2.32, 4.76, 30.88], [0.02, 1.5, 30.52], [2.32, 3.13, 29.17], [0.02, 3.14, 28.82], [0.03, 1.51, 27.55], [0.05, 3.1, 26.28], [2.35, 3.03, 25.86]], "largest_force_eV_per_A": 0.068}, "notes_on_the_results": {"warnings": ["Alone, the slab of AgI has rearranged, moving an atom of Ag by 1.5 Å. Its bare levels are that slab's, and the work is measured against it."]}, "run_times": ["structure search with the learned potential PET-MAD and D3 (56 atoms): 141 s on 16 vCPUs (AMD EPYC).", "r²SCAN+rVV10 potentials and edges of a bulk crystal in our DFT code, 2 runs (2 to 5 atoms): 5 to 6 s each on 16 vCPUs (AMD EPYC).", "HSE06 band edges of a bulk crystal in our DFT code, 2 runs (2 to 5 atoms): 7 to 8 s each on 16 vCPUs (AMD EPYC).", "r²SCAN+rVV10 relaxation of a slab in our DFT code, 3 runs (16 to 56 atoms): 34 to 197 s each on 16 vCPUs (Intel Xeon).", "r²SCAN+rVV10 single point of a slab in our DFT code, 3 runs (16 to 56 atoms): 37 to 169 s each on 16 vCPUs (Intel Xeon)."]}